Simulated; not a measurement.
{"material": "P-6m2 LiPd(10-10) on Pnma Sb₂Se₃(100)", "family": "metals on semiconductors and insulators", "design": {"substrate": "Sb2Se3", "film": "LiPd", "fit": 1}, "method": "One abrupt interface between two stoichiometric slabs in vacuum, at 0 K, with the film strained to the substrate. Indices are on the axes of each space group's standard setting. Each crystal was relaxed beforehand in r²SCAN+rVV10 in VASP. The learned potential PET-MAD ranked its faces and endings, and with D3 chose the arrangement, and but for magnetic metals and some other magnets set the film's thinning and inner displacements and each slab's far face, which DFT holds as they are. r²SCAN+rVV10 in our DFT code (PAW, 480 eV, dipole correction) relaxed up to 6 Å on each side of the interface, and the same atoms of each slab alone, for up to three pairs of endings. The values are those of the pair with the highest work of separation less the cost of its two cuts, which is the potential's less what the bare slabs gain in DFT. That pair's bare film is then compared, by its shape, with a table, made once beforehand, of the substrates that this library's calculations relaxed for the same cut of its face. Here the most like of them lies clearly above the lowest in a cell that tiles this one, of those with no more paired anions. So the film is also started from that lowest slab, strained to fit, and relaxed and run in the same way as the search's. It ends 0.26 J/m² lower, so the work of separation, the film's bare levels and the dipole are that film's. Band edges are those of the unstrained bulk crystals in HSE06, plus any spin–orbit shift, lined up by the atoms' potentials in each slab's middle, and followed to the interface along any field there. The spin–orbit shifts of Sb₂Se₃ are from r²SCAN in VASP.", "check_against_measurements": {"summary": "The barriers were compared with published measurements on 249 pairs, whatever face was measured and with a pair's two barriers related by its measured gap, and were 0.45 eV off for electrons and 0.53 for holes (root mean square), with the largest misses on wide gaps. Their differences between two substrates under one metal beat predicting none, though for electrons only narrowly without the gaps of over 5 eV, but those between two metals on one substrate didn't: they were 0.44 eV off against 0.38, though 70% of those measured at 0.2 eV or more had the right sign. The works were compared with those of 62 pairs, mostly from liquid drops on ceramics or glass and then raised by 28% (the median by which the solid metals' calculated surface energies exceed their liquids' measured surface tensions), and were 0.76 J/m² too high on average, most of all on nitrides, SiC and diamond, and their differences were worse than predicting none (1.04 against 0.54 J/m²). The dipole is unchecked. Where two metals' barriers were calculated to differ by 0.65 eV or more, the measured difference was typically a third of that, so a ranking of metals is the calculation's, and may not hold in real contacts. The 25 electron barriers that were calculated at 0.6 eV or less, with 1.5 eV or more for holes, were 0.5 eV too low on average. About a fifth of the library was added after this comparison: most of its magnets, ordered alloys and semimetals, every crystal of over 24 atoms, and those with Pr, Nd or a noble gas. Eleven electron barriers with those metals, seven of them Cr's, were then 0.77 eV off, or 0.43 without Cr on BN, which was 2.2 eV too low. Three more were stopped unfinished.", "properties": {"electron barrier": {"bar": "missed, with an error in a change of substrate of 0.63 eV, against a bar of 0.40 and 1.31 for predicting no change", "least_change_taken_as_resolved": "0.65 eV"}, "hole barrier": {"bar": "missed, with an error in a change of substrate of 0.80 eV, against a bar of 0.40 and 1.71 for predicting no change", "least_change_taken_as_resolved": "0.8 eV"}}, "failed": {"a barrier's change between two metals on one substrate": "an error of 0.44 eV, against a bar of 0.40 and 0.38 for predicting no change", "work of separation": "an error in a change of 1.04 J/m², against a bar of 0.45 and 0.54 for predicting no change"}}, "known_limit": "Against measurements of liquid metals on crystals with a gap, this method's works of separation did worse than predicting no change. They are those of ideal, clean faces, and can be many times the measured ones, above all on diamond, SiC and nitrides.", "warnings": ["Nothing tests how far the two crystals would react in time, or whether this interface could be grown. Other faces, endings or oxygen contents can give very different values."], "caution": "Some of these results are doubtful; see the notes after them.", "substrate": {"formula": "Sb2Se3", "space_group": "Pnma", "lattice_lengths_A": [11.993, 3.991, 11.636], "face": "(100)", "cells_in_the_ending": 1, "outer_planes_before_relaxing": "Se, SbSe at 0.9 Å, SbSe at 2.0 Å, SbSe at 3.0 Å", "on_the_relaxed_bare_face": "each element's outermost atom lies at a depth of 0.0 Å for Se and 0.9 Å for Sb", "hse06_gap_eV": 1.34, "r2scan_rvv10_gap_without_spin_orbit_coupling_eV": 1.12, "spin_orbit_coupling_included": true, "bare_ionisation_energy_eV": 5.48, "bare_electron_affinity_eV": 4.13}, "film": {"formula": "LiPd", "space_group": "P-6m2", "lattice_lengths_A": [2.76, 2.76, 4.127], "face": "(10-10)", "cells_in_the_ending": 1, "outer_planes_before_relaxing": "Pd, Li at 0.8 Å, Pd at 2.4 Å", "on_the_relaxed_bare_face": "each element's outermost atom lies at a depth of 0.0 Å for Li and 1.0 Å for Pd", "note": "The lattice lengths are the unstrained crystal's, and the bare levels the strained film's.", "bare_work_function_eV": 3.13}, "fit": "12 cells of LiPd(10-10) on 3 of Sb₂Se₃(100), with [1-212] along [001], in 139.3 Å² and 240 atoms; the film is strained by +2.4% and −0.5% in the plane and −0.5% along its normal", "values": {"electron_barrier_eV": 0.61, "hole_barrier_eV": 0.73, "work_of_separation_J_per_m2": 1.58, "shortest_distance_across_A": 2.43, "interface_dipole_eV": -1.62}, "standard_errors": {}, "definitions": {"electron_barrier_eV": "The substrate's conduction edge less the Fermi level.", "hole_barrier_eV": "The Fermi level less the substrate's valence edge.", "work_of_separation_J_per_m2": "The energy to part the interface into two relaxed slabs, with the film still strained.", "shortest_distance_across_A": "The shortest distance between an atom of the substrate and one of the film.", "interface_dipole_eV": "How far joining raises the film's levels against the substrate's, from where a common vacuum level puts them."}, "search": ["the learned potential PET-MAD, with D3's dispersion, relaxed 32 placings, and has a work of separation of 1.65 J/m² for this one, against its own bare slabs", "Sb₂Se₃ ends, before relaxing and in one cell of its face, in Se, SbSe at 0.9 Å, SbSe at 2.0 Å, SbSe at 3.0 Å", "LiPd ends, before relaxing and in one cell of its face, in Pd, Li at 0.8 Å, Pd at 2.4 Å"], "other_endings": [], "bonding": "shortest distance across 2.43 Å (Pd–Se, the film's atom first); contacts within 1.17 times their covalent radii and 0.7 Å of both atoms' shortest: Pd–Se 10.8 per nm² at 2.43–2.94 Å, Li–Se 12.9 per nm² at 2.50–2.87 Å, Pd–Sb 7.9 per nm² at 2.53–2.85 Å, Li–Sb 3.6 per nm² at 2.80–3.11 Å", "structure": {"cell_A": [[0.0, 11.636, 0.0], [-11.974, 0.0, 0.0], [0.0, 0.0, 50.4]], "symbols": "Se Sb Se Se Sb Sb Se Se Sb Se Se Sb Se Se Sb Sb Se Se Sb Se Se Sb Se Se Sb Sb Se Se Sb Se Se Sb Se Se Sb Sb Se Se Sb Se Se Sb Se Se Sb Sb Se Se Sb Se Se Sb Se Se Sb Sb Se Se Sb Se Se Sb Se Se Sb Sb Se Se Sb Se Se Sb Se Se Sb Sb Se Se Sb Se Se Sb Se Se Sb Sb Se Se Sb Se Se Sb Se Se Sb Sb Se Se Sb Se Se Sb Se Se Sb Sb Se Se Sb Se Se Sb Se Se Sb Sb Se Se Sb Se Li Pd Li Pd Li Pd Li Pd Li Pd Li Pd Li Pd Li Pd Li Pd Li Pd Li Pd Li Pd Li Pd Li Pd Li Pd Li Pd Li Pd Li Pd Li Pd Li Pd Li Pd Li Pd Li Pd Li Pd Li Pd Li Pd Li Pd Li Pd Li Pd Li Pd Li Pd Li Pd Li Pd Li Pd Li Pd Li Pd Li Pd Li Pd Li Pd Li Pd Li Pd Li Pd Li Pd Li Pd Li Pd Li Pd Li Pd Li Pd Li Pd Li Pd Li Pd Li Pd Li Pd Li Pd Li Pd Li Pd Li Pd Li Pd Li Pd Li Pd", "substrate_atoms": 120, "positions_from_the_learned_potential_A": [[-6.99, 2.22, 7.67], [-5.0, 0.53, 8.54], [-5.0, 5.28, 8.49], [-6.99, 10.08, 9.67], [-6.99, 4.04, 9.73], [-4.99, 7.88, 10.65], [-4.99, 1.49, 10.92], [-6.99, 6.42, 11.75], [-6.99, 11.21, 12.0], [-4.99, 9.39, 12.82], [-6.99, 3.57, 13.78], [-4.99, 5.38, 14.56], [-4.99, 0.63, 14.77], [-6.99, 7.3, 15.66], [-6.99, 2.0, 15.94], [-4.99, 9.64, 16.66], [-4.99, 4.33, 16.94], [-6.99, 11.0, 17.83], [-6.99, 6.26, 18.04], [-4.99, 8.07, 18.82], [-6.99, 2.25, 19.77], [-4.99, 0.44, 20.55], [-4.99, 5.18, 20.76], [-6.99, 10.15, 21.65], [-6.99, 3.82, 21.93], [-4.99, 7.81, 22.65], [-4.99, 1.49, 22.93], [-6.99, 6.45, 23.82], [-6.99, 11.2, 24.04], [-4.99, 9.39, 24.82], [-7.02, 3.64, 25.59], [-5.13, 5.29, 26.49], [-5.08, 0.45, 26.81], [-6.91, 7.11, 27.89], [-7.04, 2.01, 27.66], [-5.05, 11.23, 30.25], [-4.92, 4.03, 28.78], [-7.99, 1.04, 30.65], [-6.79, 5.73, 30.14], [-5.34, 8.6, 30.96], [-3.0, 2.22, 7.67], [-1.01, 0.53, 8.54], [-1.0, 5.28, 8.49], [-2.99, 10.08, 9.67], [-3.0, 4.04, 9.73], [-1.0, 7.88, 10.65], [-1.0, 1.49, 10.92], [-3.0, 6.42, 11.75], [-3.0, 11.21, 12.0], [-1.0, 9.39, 12.82], [-2.99, 3.57, 13.78], [-1.0, 5.38, 14.56], [-1.0, 0.63, 14.77], [-2.99, 7.3, 15.66], [-2.99, 2.0, 15.94], [-1.0, 9.64, 16.66], [-1.0, 4.33, 16.94], [-2.99, 11.0, 17.83], [-2.99, 6.26, 18.04], [-1.0, 8.07, 18.82], [-2.99, 2.25, 19.77], [-1.0, 0.44, 20.55], [-1.0, 5.18, 20.76], [-2.99, 10.15, 21.65], [-2.99, 3.82, 21.93], [-1.0, 7.81, 22.65], [-1.0, 1.49, 22.93], [-2.99, 6.45, 23.82], [-2.99, 11.2, 24.04], [-1.0, 9.39, 24.82], [-2.99, 3.54, 25.52], [-0.96, 5.39, 26.61], [-0.95, 0.42, 26.9], [-3.09, 7.04, 28.38], [-3.0, 2.06, 27.63], [-2.59, 9.58, 28.49], [-1.04, 4.01, 28.82], [-3.32, 1.78, 30.83], [-2.95, 6.01, 30.97], [-0.82, 9.09, 30.33], [-10.98, 2.22, 7.67], [-8.99, 0.53, 8.54], [-8.99, 5.28, 8.49], [-10.98, 10.08, 9.67], [-10.98, 4.04, 9.73], [-8.99, 7.88, 10.65], [-8.98, 1.49, 10.92], [-10.98, 6.42, 11.75], [-10.98, 11.21, 12.0], [-8.98, 9.39, 12.82], [-10.98, 3.57, 13.78], [-8.98, 5.38, 14.56], [-8.98, 0.63, 14.77], [-10.98, 7.3, 15.66], [-10.98, 2.0, 15.94], [-8.98, 9.64, 16.66], [-8.98, 4.33, 16.94], [-10.98, 11.0, 17.83], [-10.98, 6.26, 18.04], [-8.98, 8.07, 18.82], [-10.98, 2.25, 19.77], [-8.98, 0.44, 20.55], [-8.98, 5.18, 20.76], [-10.98, 10.15, 21.65], [-10.98, 3.82, 21.93], [-8.98, 7.81, 22.65], [-8.98, 1.49, 22.93], [-10.98, 6.45, 23.82], [-10.98, 11.2, 24.04], [-8.98, 9.39, 24.82], [-11.02, 3.7, 25.68], [-9.03, 5.68, 26.74], [-9.02, 0.54, 26.72], [-11.06, 7.15, 27.79], [-11.0, 2.06, 27.74], [-10.28, 10.72, 30.3], [-9.02, 4.21, 29.0], [-11.91, 1.29, 30.74], [-10.96, 5.9, 30.23], [-9.09, 7.89, 30.55], [-0.88, 4.08, 42.73], [-0.38, 6.51, 41.79], [-1.88, 5.05, 40.27], [-11.36, 5.54, 39.45], [-0.88, 4.08, 37.88], [-0.36, 6.5, 37.09], [-1.79, 4.97, 35.61], [-11.37, 5.55, 34.72], [-2.7, 5.82, 33.58], [-0.58, 6.24, 32.34], [-1.88, 10.87, 42.73], [-1.38, 1.66, 41.79], [-2.87, 0.2, 40.27], [-0.38, 0.69, 39.45], [-1.88, 10.87, 37.88], [-1.4, 1.69, 37.12], [-2.84, 0.16, 35.24], [-0.35, 0.76, 34.88], [-4.1, 1.25, 33.12], [-1.57, 1.52, 32.65], [-10.86, 2.14, 42.73], [-10.36, 4.57, 41.79], [-11.85, 3.11, 40.27], [-9.36, 3.6, 39.45], [-10.86, 2.14, 37.88], [-10.38, 4.56, 37.09], [-11.89, 3.16, 35.25], [-9.36, 3.61, 34.75], [-0.86, 3.74, 31.43], [-10.39, 4.52, 32.43], [-7.86, 5.05, 42.73], [-7.36, 7.48, 41.79], [-8.86, 6.02, 40.27], [-6.37, 6.51, 39.45], [-7.87, 5.05, 37.88], [-7.37, 7.47, 37.09], [-8.87, 6.0, 35.44], [-6.4, 6.48, 34.72], [-9.9, 6.88, 32.96], [-7.42, 7.29, 32.3], [-11.86, 8.93, 42.73], [-11.36, 11.35, 41.79], [-0.88, 9.9, 40.27], [-10.36, 10.38, 39.45], [-11.86, 8.93, 37.88], [-11.35, 11.34, 37.13], [-0.89, 9.95, 35.3], [-10.36, 10.36, 34.81], [-2.02, 11.05, 31.35], [-11.4, 11.35, 32.61], [-8.86, 0.2, 42.73], [-8.36, 2.63, 41.79], [-9.86, 1.17, 40.27], [-7.36, 1.66, 39.45], [-8.87, 0.2, 37.88], [-8.36, 2.64, 37.09], [-9.85, 1.18, 35.44], [-7.37, 1.63, 34.76], [-10.91, 2.14, 32.91], [-8.44, 2.59, 32.47], [-5.87, 3.11, 42.73], [-5.37, 5.54, 41.79], [-6.86, 4.08, 40.27], [-4.37, 4.57, 39.45], [-5.87, 3.11, 37.88], [-5.41, 5.54, 37.1], [-6.87, 4.03, 35.37], [-4.42, 4.58, 34.77], [-7.79, 4.91, 32.99], [-5.26, 5.55, 32.33], [-9.86, 6.99, 42.73], [-9.36, 9.42, 41.79], [-10.86, 7.96, 40.27], [-8.36, 8.45, 39.45], [-9.86, 6.99, 37.88], [-9.34, 9.4, 37.11], [-10.86, 7.96, 35.41], [-8.36, 8.4, 34.74], [-0.09, 8.87, 32.85], [-9.54, 9.33, 32.49], [-6.87, 9.9, 42.73], [-6.37, 0.69, 41.79], [-7.86, 10.87, 40.27], [-5.37, 11.35, 39.45], [-6.87, 9.9, 37.88], [-6.38, 0.68, 37.11], [-7.86, 10.84, 35.37], [-5.36, 11.35, 34.81], [-8.92, 0.15, 32.96], [-6.43, 0.52, 32.45], [-3.87, 1.17, 42.73], [-3.37, 3.6, 41.79], [-4.87, 2.14, 40.27], [-2.38, 2.63, 39.45], [-3.88, 1.17, 37.88], [-3.41, 3.63, 37.13], [-4.92, 2.15, 35.46], [-2.46, 2.66, 34.83], [-5.77, 2.89, 31.28], [-3.35, 3.71, 32.43], [-4.87, 7.96, 42.73], [-4.37, 10.38, 41.79], [-5.87, 8.93, 40.27], [-3.37, 9.42, 39.45], [-4.87, 7.96, 37.88], [-4.36, 10.38, 37.11], [-5.89, 8.93, 35.44], [-3.36, 9.32, 34.82], [-6.92, 9.74, 32.72], [-4.34, 10.27, 32.58], [-2.87, 6.02, 42.73], [-2.37, 8.45, 41.79], [-3.87, 6.99, 40.27], [-1.38, 7.48, 39.45], [-2.88, 6.02, 37.88], [-2.35, 8.44, 37.13], [-3.89, 6.96, 35.58], [-1.36, 7.47, 34.77], [-4.82, 7.81, 33.21], [-2.5, 8.25, 32.34]], "relaxed_positions_A": [[-6.99, 2.22, 7.67], [-5.0, 0.53, 8.54], [-5.0, 5.28, 8.49], [-6.99, 10.08, 9.67], [-6.99, 4.04, 9.73], [-4.99, 7.88, 10.65], [-4.99, 1.49, 10.92], [-6.99, 6.42, 11.75], [-6.99, 11.21, 12.0], [-4.99, 9.39, 12.82], [-6.99, 3.57, 13.78], [-4.99, 5.38, 14.56], [-4.99, 0.63, 14.77], [-6.99, 7.3, 15.66], [-6.99, 2.0, 15.94], [-4.99, 9.64, 16.66], [-4.99, 4.33, 16.94], [-6.99, 11.0, 17.83], [-6.99, 6.26, 18.04], [-4.99, 8.07, 18.82], [-6.99, 2.25, 19.77], [-4.99, 0.44, 20.55], [-4.99, 5.18, 20.76], [-6.99, 10.15, 21.65], [-6.99, 3.82, 21.93], [-4.99, 7.81, 22.65], [-4.99, 1.49, 22.93], [-6.99, 6.45, 23.82], [-6.99, 11.2, 24.04], [-4.99, 9.39, 24.82], [-6.84, 3.51, 25.68], [-4.88, 5.15, 26.61], [-4.75, 0.33, 26.91], [-6.71, 7.34, 28.08], [-6.87, 1.85, 27.65], [-4.91, 10.23, 29.72], [-4.83, 4.12, 29.04], [-8.25, 1.27, 30.84], [-6.73, 5.94, 30.31], [-5.08, 8.6, 31.83], [-3.0, 2.22, 7.67], [-1.01, 0.53, 8.54], [-1.0, 5.28, 8.49], [-2.99, 10.08, 9.67], [-3.0, 4.04, 9.73], [-1.0, 7.88, 10.65], [-1.0, 1.49, 10.92], [-3.0, 6.42, 11.75], [-3.0, 11.21, 12.0], [-1.0, 9.39, 12.82], [-2.99, 3.57, 13.78], [-1.0, 5.38, 14.56], [-1.0, 0.63, 14.77], [-2.99, 7.3, 15.66], [-2.99, 2.0, 15.94], [-1.0, 9.64, 16.66], [-1.0, 4.33, 16.94], [-2.99, 11.0, 17.83], [-2.99, 6.26, 18.04], [-1.0, 8.07, 18.82], [-2.99, 2.25, 19.77], [-1.0, 0.44, 20.55], [-1.0, 5.18, 20.76], [-2.99, 10.15, 21.65], [-2.99, 3.82, 21.93], [-1.0, 7.81, 22.65], [-1.0, 1.49, 22.93], [-2.99, 6.45, 23.82], [-2.99, 11.2, 24.04], [-1.0, 9.39, 24.82], [-2.87, 3.57, 25.73], [-0.75, 5.72, 26.76], [-0.73, 0.58, 26.82], [-2.85, 6.85, 28.34], [-2.79, 1.92, 27.71], [-2.51, 9.4, 28.28], [-0.67, 4.13, 28.89], [-4.15, 1.65, 31.99], [-2.75, 6.0, 31.51], [-0.95, 9.07, 30.43], [-10.98, 2.22, 7.67], [-8.99, 0.53, 8.54], [-8.99, 5.28, 8.49], [-10.98, 10.08, 9.67], [-10.98, 4.04, 9.73], [-8.99, 7.88, 10.65], [-8.98, 1.49, 10.92], [-10.98, 6.42, 11.75], [-10.98, 11.21, 12.0], [-8.98, 9.39, 12.82], [-10.98, 3.57, 13.78], [-8.98, 5.38, 14.56], [-8.98, 0.63, 14.77], [-10.98, 7.3, 15.66], [-10.98, 2.0, 15.94], [-8.98, 9.64, 16.66], [-8.98, 4.33, 16.94], [-10.98, 11.0, 17.83], [-10.98, 6.26, 18.04], [-8.98, 8.07, 18.82], [-10.98, 2.25, 19.77], [-8.98, 0.44, 20.55], [-8.98, 5.18, 20.76], [-10.98, 10.15, 21.65], [-10.98, 3.82, 21.93], [-8.98, 7.81, 22.65], [-8.98, 1.49, 22.93], [-10.98, 6.45, 23.82], [-10.98, 11.2, 24.04], [-8.98, 9.39, 24.82], [-10.69, 3.8, 25.81], [-8.88, 5.76, 26.83], [-8.77, 0.29, 26.89], [-10.83, 7.39, 27.65], [-10.84, 2.19, 27.83], [-10.75, 10.7, 30.41], [-8.82, 4.41, 29.13], [-12.5, 1.27, 30.64], [-11.0, 6.04, 30.51], [-9.12, 8.16, 30.69], [-0.96, 4.4, 42.87], [-0.46, 6.82, 41.94], [-1.96, 5.37, 40.42], [-11.44, 5.86, 39.59], [-0.96, 4.4, 38.02], [-0.45, 6.83, 37.25], [-2.01, 5.43, 35.24], [-11.4, 5.86, 34.97], [-0.8, 4.05, 32.94], [-0.51, 6.62, 32.66], [-1.96, 11.19, 42.87], [-1.46, 1.98, 41.94], [-2.96, 0.52, 40.42], [-0.46, 1.01, 39.59], [-1.96, 11.19, 38.02], [-1.45, 1.99, 37.29], [-3.02, 0.5, 34.53], [-0.44, 1.05, 35.01], [-5.93, 3.39, 33.08], [-1.73, 1.79, 32.76], [-10.94, 2.46, 42.87], [-10.44, 4.89, 41.94], [-11.94, 3.43, 40.42], [-9.44, 3.92, 39.59], [-10.94, 2.46, 38.02], [-10.44, 4.89, 37.27], [-11.9, 3.45, 35.52], [-9.38, 3.97, 34.97], [-2.65, 3.16, 30.29], [-10.42, 4.79, 32.68], [-7.95, 5.37, 42.87], [-7.45, 7.79, 41.94], [-8.94, 6.34, 40.42], [-6.45, 6.82, 39.59], [-7.95, 5.37, 38.02], [-7.46, 7.79, 37.22], [-8.94, 6.35, 35.59], [-6.54, 6.75, 34.89], [-9.93, 7.2, 33.12], [-7.49, 7.56, 32.43], [-11.94, 9.25, 42.87], [-11.44, 11.67, 41.94], [-0.96, 10.22, 40.42], [-10.44, 10.7, 39.59], [-11.94, 9.25, 38.02], [-11.42, 11.67, 37.27], [-1.06, 10.34, 35.56], [-10.48, 10.73, 34.92], [-2.23, 11.14, 31.17], [-11.53, 11.78, 32.68], [-8.94, 0.52, 42.87], [-8.44, 2.95, 41.94], [-9.94, 1.49, 40.42], [-7.45, 1.98, 39.59], [-8.95, 0.52, 38.02], [-8.45, 2.93, 37.28], [-9.97, 1.54, 35.38], [-7.47, 1.97, 34.97], [-10.47, 2.7, 30.91], [-8.57, 2.89, 32.7], [-5.95, 3.43, 42.87], [-5.45, 5.86, 41.94], [-6.95, 4.4, 40.42], [-4.45, 4.89, 39.59], [-5.95, 3.43, 38.02], [-5.48, 5.87, 37.25], [-6.95, 4.36, 35.64], [-4.55, 4.84, 34.99], [-7.88, 5.25, 33.14], [-5.19, 6.03, 32.56], [-9.94, 7.31, 42.87], [-9.44, 9.73, 41.94], [-10.94, 8.28, 40.42], [-8.44, 8.76, 39.59], [-9.95, 7.31, 38.02], [-9.43, 9.73, 37.22], [-10.95, 8.34, 35.5], [-8.47, 8.73, 34.84], [-0.36, 9.39, 33.02], [-9.73, 9.62, 32.61], [-6.95, 10.22, 42.87], [-6.45, 1.01, 41.94], [-7.95, 11.19, 40.42], [-5.45, 11.67, 39.59], [-6.95, 10.22, 38.02], [-6.45, 0.98, 37.24], [-7.96, 11.14, 35.48], [-5.51, 11.58, 34.91], [-9.09, 0.42, 33.03], [-6.6, 0.93, 32.67], [-3.95, 1.49, 42.87], [-3.45, 3.92, 41.94], [-4.95, 2.46, 40.42], [-2.46, 2.95, 39.59], [-3.96, 1.49, 38.02], [-3.48, 3.93, 37.28], [-4.89, 2.34, 35.49], [-2.42, 2.96, 35.05], [-5.98, 2.16, 30.28], [-3.42, 3.92, 32.79], [-4.95, 8.28, 42.87], [-4.45, 10.7, 41.94], [-5.95, 9.25, 40.42], [-3.46, 9.73, 39.59], [-4.96, 8.28, 38.02], [-4.46, 10.69, 37.22], [-5.93, 9.15, 35.45], [-3.46, 9.72, 34.89], [-8.5, 9.38, 28.09], [-4.44, 10.87, 32.46], [-2.96, 6.34, 42.87], [-2.46, 8.76, 41.94], [-3.95, 7.31, 40.42], [-1.46, 7.79, 39.59], [-2.96, 6.34, 38.02], [-2.46, 8.76, 37.22], [-3.98, 7.28, 34.76], [-1.4, 7.86, 34.94], [-7.02, 10.07, 32.82], [-2.76, 8.34, 32.63]], "largest_force_eV_per_A": 0.064}, "notes_on_the_results": {"warnings": ["The joined cell has rearranged, moving an atom of Se in Sb₂Se₃ by 3.4 Å and an atom of Li in LiPd by 5.5 Å, and another search could end elsewhere.", "The crystals have begun to react or mix, and the values include that. These atoms have lost at least half of their shortest bonds to their own crystal, and are bonded to the other: 3 Se of Sb₂Se₃ (from Sb to Pd), 1 Sb of Sb₂Se₃ (from Se to Pd), 3 Li of LiPd (from Pd to Se) and 2 Li of LiPd (from Li to Se).", "Alone, the slab of LiPd has rearranged, moving an atom of Li by 2.3 Å. Its bare levels are that slab's, and the work is measured against it.", "The joined cell is the search's own, and wasn't started again from the lower bare film, so it may not be the lowest. A lower one would have a higher work, and could have another line-up and dipole.", "The comparison with measurements had each search's own bare slabs and joined cell, so it doesn't test a work that is found this way."]}, "run_times": ["structure search with the learned potential PET-MAD and D3 (240 atoms): 850 s on 16 vCPUs (AMD EPYC).", "r²SCAN+rVV10 potentials and edges of a bulk crystal in our DFT code (20 atoms): 27 s on 16 vCPUs (AMD EPYC).", "HSE06 band edges of a bulk crystal in our DFT code (20 atoms): 43 s on 16 vCPUs (AMD EPYC).", "r²SCAN+rVV10 relaxation of a slab in our DFT code, 5 runs (120 to 240 atoms): 105 to 3,767 s each on 16 vCPUs (AMD EPYC, Intel Xeon).", "r²SCAN+rVV10 single point of a slab in our DFT code (240 atoms): 1,235 s on 60 vCPUs (AMD EPYC).", "r²SCAN+rVV10 single point of a slab in our DFT code, 2 runs (120 atoms): 174 to 274 s each on 16 vCPUs (AMD EPYC).", "r²SCAN+rVV10 relaxation of the film that starts from the table's slab in our DFT code (120 atoms): 59 s on 16 vCPUs (Intel Xeon).", "r²SCAN+rVV10 single point of the film that starts from the table's slab in our DFT code (120 atoms): 299 s on 16 vCPUs (Intel Xeon).", "HSE06 band edges of Sb₂Se₃, at listed points and over the zone, in our DFT code (20 atoms): 54 s on 16 vCPUs (Intel Xeon)."]}